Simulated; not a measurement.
{"material": "P-4m2 AlInAs₂(100) [zincblende (110)] on P-3m1 La₂O₂Se(01-11)", "family": "junctions of semiconductors and insulators", "design": {"substrate": "La2O2Se", "film": "AlInAs2", "fit": 1}, "method": "One abrupt interface between two stoichiometric slabs in vacuum, at 0 K, with the film strained to the substrate. Indices are on the axes of each space group's standard setting. Each crystal was relaxed beforehand in r²SCAN+rVV10 in VASP. The learned potential PET-MAD ranked its faces and endings, and with D3 chose the arrangement, and but for magnetic metals and some other magnets set the film's thinning and inner displacements and each slab's far face, which DFT holds as they are. r²SCAN+rVV10 in our DFT code (PAW, 480 eV, dipole correction) relaxed up to 6 Å on each side of the interface, and the same atoms of each slab alone, for up to three pairs of endings. The values are those of the pair with the highest work of separation less the cost of its two cuts, which is the potential's less what the bare slabs gain in DFT. Band edges are those of the unstrained bulk crystals in HSE06, plus any spin–orbit shift from r²SCAN in VASP, lined up by the atoms' potentials in each slab's middle, and followed to the interface along any field there.", "check_against_measurements": {"summary": "The valence offsets were compared with published measurements on 103 pairs, whatever face was measured, and the conduction offsets on 40, many of them derived from measured gaps. They were 0.91 and 0.93 eV off (root mean square). Half of the valence offsets were within 0.38 eV, but 19 missed by over 1 eV, and the worst by 3.9 eV. Sorted afterwards, those with a face that is said to be made neutral by a partly filled plane, or with a warning of a field, did no better than predicting no change, and those with a gap of over 6 eV were about 1.2 eV off. The work and the dipole are unchecked. About a fifth of the library was added after this comparison: most of its magnets, ordered alloys and semimetals, every crystal of over 24 atoms, and those with Pr, Nd or a noble gas.", "properties": {"valence offset": {"bar": "missed, with a mean error in a change of 0.92 eV, against a bar of 0.35 and 1.76 for predicting no change", "least_change_taken_as_resolved": "0.95 eV"}, "conduction offset": {"bar": "missed, with a mean error in a change of 0.70 eV, against a bar of 0.35 and 1.42 for predicting no change", "least_change_taken_as_resolved": "0.95 eV"}}}, "warnings": ["Under this face, AlInAs₂'s ordered cell has planes with unlike shares of In and Al, where a random alloy's are alike. So its bare levels and the values belong to this ordering and ending, and needn't be the alloy's.", "AlInAs₂ is a small ordered cell, which stands for a crystal whose mixed atoms are usually disordered. Its gap and band edges may differ from a random one's by a few tenths of an eV.", "Nothing tests how far the two crystals would react in time, or whether this interface could be grown. Other faces, endings or oxygen contents can give very different values."], "substrate": {"formula": "La2O2Se", "space_group": "P-3m1", "lattice_lengths_A": [4.074, 4.074, 7.153], "face": "(01-11)", "cells_in_the_ending": 1, "outer_planes_before_relaxing": "O, La₂Se at 0.9 Å, O at 1.8 Å", "on_the_relaxed_bare_face": "each element's outermost atom lies at a depth of 0.0 Å for O, 0.5 Å for Se and 0.5 Å for La", "hse06_gap_eV": 3.26, "r2scan_rvv10_gap_without_spin_orbit_coupling_eV": 2.71, "spin_orbit_coupling_included": true, "bare_ionisation_energy_eV": 5.08, "bare_electron_affinity_eV": 1.82}, "film": {"formula": "AlInAs2", "space_group": "P-4m2", "lattice_lengths_A": [4.14, 4.14, 5.898], "face": "(100)", "cells_in_the_ending": 1, "outer_planes_before_relaxing": "AlAs, InAs at 2.1 Å", "on_the_relaxed_bare_face": "each element's outermost atom lies at a depth of 0.0 Å for As, 0.8 Å for Al and 2.2 Å for In", "note": "The lattice lengths are the unstrained crystal's, and the bare levels the strained film's.", "hse06_gap_eV": 1.4, "r2scan_rvv10_gap_without_spin_orbit_coupling_eV": 1.22, "spin_orbit_coupling_included": true, "bare_ionisation_energy_eV": 5.42, "bare_electron_affinity_eV": 4.03}, "fit": "4 cells of AlInAs₂(100) on 3 of La₂O₂Se(01-11), with [02-1] along [10-1-1], in 97.5 Å² and 186 atoms; the film is strained by +3.6% and −3.7% in the plane and −0.5% along its normal", "values": {"valence_offset_eV": 1.62, "conduction_offset_eV": -0.25, "work_of_separation_J_per_m2": 0.86, "shortest_distance_across_A": 1.81, "interface_dipole_eV": 1.97, "alignment": "straddling (type I), with the lower conduction edge in AlInAs₂ and the higher valence edge in AlInAs₂"}, "standard_errors": {}, "definitions": {"valence_offset_eV": "The film's valence edge less the substrate's.", "conduction_offset_eV": "The film's conduction edge less the substrate's.", "work_of_separation_J_per_m2": "The energy to part the interface into two relaxed slabs, with the film still strained.", "shortest_distance_across_A": "The shortest distance between an atom of the substrate and one of the film.", "interface_dipole_eV": "How far joining raises the film's levels against the substrate's, from where a common vacuum level puts them."}, "search": ["the learned potential PET-MAD, with D3's dispersion, relaxed 32 placings of 2 pairs of endings, and has a work of separation of 0.94 J/m² for this one", "La₂O₂Se ends, before relaxing and in one cell of its face, in O, La₂Se at 0.9 Å, O at 1.8 Å", "AlInAs₂ ends, before relaxing and in one cell of its face, in AlAs, InAs at 2.1 Å", "AlInAs₂'s indices are on its ordered cell's axes, and its (100) is the (110) face of its parent zincblende"], "other_endings": ["in the same DFT with AlInAs₂ ending in InAs, AlAs at 2.1 Å, which ranks 0.19 J/m² behind: valence offset +1.25 eV, conduction offset −0.61 eV, dipole +1.50 eV and work of separation 0.67 J/m², with a bare ionisation energy of 5.33 eV for AlInAs₂ and In–O nearest across (its joined cell's furthest atom, of O, moved 0.72 Å)"], "bonding": "shortest distance across 1.81 Å (Al–O, the film's atom first); contacts within 1.17 times their covalent radii and 0.7 Å of both atoms' shortest: Al–O 2.1 per nm² at 1.81–1.83 Å, Al–Se 2.1 per nm² at 2.66–2.75 Å, As–La 4.1 per nm² at 2.96–3.10 Å", "structure": {"cell_A": [[6.111, 7.975, 0.0], [-6.111, 7.975, 0.0], [0.0, 0.0, 56.0]], "symbols": "O La Se La O O La Se La O O La Se La O O La Se La O O La Se La O O La Se La O O La Se La O O La Se La O O La Se La O O La Se La O O La Se La O O La Se La O O La Se La O O La Se La O O La Se La O O La Se La O O La Se La O O La Se La O In As Al As In As Al As In As Al As In As Al As In As Al As In As Al As In As Al As In As Al As In As Al As In As Al As In As Al As In As Al As In As Al As In As Al As In As Al As In As Al As In As Al As In As Al As In As Al As In As Al As In As Al As In As Al As In As Al As In As Al As", "substrate_atoms": 90, "positions_from_the_learned_potential_A": [[2.03, 11.28, 7.02], [-0.01, 10.21, 7.55], [-0.0, 15.73, 7.51], [-4.08, 5.4, 7.93], [-0.0, 12.36, 8.7], [-0.0, 9.69, 9.89], [2.03, 8.61, 10.64], [-4.08, 6.25, 10.84], [-0.0, 11.84, 11.0], [2.04, 10.76, 11.73], [2.04, 8.14, 13.05], [-4.07, 7.05, 13.83], [0.0, 12.66, 13.97], [2.04, 10.29, 14.12], [0.0, 9.2, 14.89], [-4.07, 6.58, 16.22], [0.0, 13.47, 16.99], [2.04, 11.1, 17.14], [-0.0, 8.73, 17.28], [0.0, 15.62, 18.06], [0.0, 12.98, 19.38], [2.07, 11.92, 20.1], [0.01, 9.55, 20.3], [-0.01, 15.16, 20.4], [-4.01, 6.15, 21.1], [2.25, 11.42, 22.44], [0.02, 10.43, 23.19], [-2.12, 8.17, 24.14], [-4.1, 5.67, 23.43], [0.03, 12.62, 23.54], [-2.04, 11.28, 7.02], [-4.08, 10.21, 7.55], [2.03, 7.75, 7.51], [4.07, 5.4, 7.93], [2.04, 4.38, 8.7], [-4.08, 9.69, 9.89], [-2.04, 8.61, 10.64], [4.07, 6.25, 10.84], [2.04, 3.86, 11.0], [-2.04, 10.76, 11.73], [-2.04, 8.14, 13.05], [4.07, 7.05, 13.83], [2.04, 4.68, 13.97], [-2.04, 10.29, 14.12], [-4.07, 9.2, 14.89], [4.07, 6.58, 16.22], [2.04, 5.49, 16.99], [-2.04, 11.1, 17.14], [-4.07, 8.73, 17.28], [2.04, 7.64, 18.06], [1.97, 5.05, 19.41], [-2.06, 11.92, 20.11], [-4.09, 9.57, 20.28], [2.03, 7.19, 20.45], [4.03, 6.1, 21.16], [-2.13, 11.39, 22.43], [-4.11, 10.39, 23.23], [-0.02, 0.08, 23.27], [4.18, 5.66, 23.49], [2.25, 4.56, 24.4], [-0.0, 3.3, 7.02], [4.07, 10.21, 7.55], [-2.04, 7.75, 7.51], [-0.0, 5.4, 7.93], [-2.04, 4.38, 8.7], [4.07, 9.69, 9.89], [-0.0, 0.64, 10.64], [-0.0, 6.25, 10.84], [-2.04, 3.86, 11.0], [0.0, 2.79, 11.73], [-0.0, 0.16, 13.05], [0.0, 7.05, 13.83], [-2.04, 4.68, 13.97], [-0.0, 2.31, 14.12], [4.07, 9.2, 14.89], [-0.0, 6.58, 16.22], [-2.04, 5.49, 16.99], [0.0, 3.12, 17.14], [4.07, 8.73, 17.28], [-2.04, 7.64, 18.06], [-1.98, 5.05, 19.38], [-0.03, 3.98, 20.18], [4.08, 9.56, 20.32], [-2.03, 7.21, 20.4], [-0.04, 6.18, 21.35], [-0.08, 3.58, 22.63], [4.09, 10.38, 23.42], [2.14, 7.99, 23.61], [-0.07, 5.65, 23.72], [-2.27, 4.48, 24.75], [-0.96, 2.33, 48.29], [-2.4, 8.31, 48.98], [-3.57, 8.31, 46.82], [1.11, 2.33, 46.74], [-0.52, 2.34, 44.66], [-2.22, 8.32, 44.7], [-3.57, 8.32, 42.63], [1.12, 2.33, 42.63], [-0.51, 2.34, 40.57], [-2.2, 8.32, 40.57], [-3.57, 8.32, 38.51], [1.12, 2.33, 38.51], [-0.51, 2.34, 36.45], [-2.2, 8.32, 36.45], [-3.57, 8.32, 34.39], [1.12, 2.33, 34.39], [-0.51, 2.34, 32.33], [-2.2, 8.32, 32.33], [-3.58, 8.35, 30.29], [1.12, 2.35, 30.29], [-0.49, 2.24, 28.24], [-2.17, 8.45, 28.29], [-3.6, 8.29, 26.29], [0.91, 2.23, 26.06], [-0.96, 14.29, 48.29], [-2.4, 4.32, 48.98], [2.54, 12.3, 46.82], [1.11, 14.3, 46.74], [-0.52, 14.3, 44.66], [-2.22, 4.33, 44.7], [2.54, 12.3, 42.63], [1.12, 14.3, 42.63], [-0.51, 14.3, 40.57], [-2.2, 4.34, 40.57], [2.54, 12.3, 38.51], [1.12, 14.3, 38.51], [-0.51, 14.3, 36.45], [-2.2, 4.34, 36.45], [2.54, 12.3, 34.39], [1.12, 14.3, 34.39], [-0.51, 14.3, 32.33], [-2.2, 4.34, 32.33], [2.5, 12.29, 30.32], [1.1, 14.31, 30.27], [-0.5, 14.27, 28.17], [-2.1, 4.27, 28.42], [-3.24, 4.4, 26.29], [1.24, 14.23, 26.24], [-0.96, 10.31, 48.29], [3.71, 8.31, 48.98], [2.54, 8.31, 46.82], [1.11, 10.31, 46.74], [-0.52, 10.31, 44.66], [3.89, 8.32, 44.7], [2.54, 8.32, 42.63], [1.12, 10.31, 42.63], [-0.51, 10.31, 40.57], [3.92, 8.32, 40.57], [2.54, 8.32, 38.51], [1.12, 10.31, 38.51], [-0.51, 10.31, 36.45], [3.92, 8.32, 36.45], [2.54, 8.32, 34.39], [1.12, 10.31, 34.39], [-0.51, 10.31, 32.33], [3.92, 8.32, 32.33], [2.57, 8.34, 30.24], [1.09, 10.31, 30.25], [-0.43, 10.42, 28.09], [3.89, 8.27, 28.12], [2.16, 8.29, 26.27], [1.24, 10.5, 26.04], [-0.96, 6.32, 48.29], [-2.4, 12.3, 48.98], [2.54, 4.33, 46.82], [1.11, 6.32, 46.74], [-0.52, 6.32, 44.66], [-2.22, 12.31, 44.7], [2.54, 4.33, 42.63], [1.12, 6.32, 42.63], [-0.51, 6.33, 40.57], [-2.2, 12.31, 40.57], [2.54, 4.33, 38.51], [1.12, 6.32, 38.51], [-0.51, 6.33, 36.45], [-2.2, 12.31, 36.45], [2.54, 4.33, 34.39], [1.12, 6.32, 34.39], [-0.51, 6.33, 32.33], [-2.2, 12.31, 32.33], [2.6, 4.32, 30.2], [1.2, 6.33, 30.38], [-0.65, 6.39, 28.56], [-2.24, 12.32, 28.04], [2.09, 4.37, 26.2], [0.76, 6.37, 26.46]], "relaxed_positions_A": [[2.03, 11.28, 7.02], [-0.01, 10.21, 7.55], [-0.0, 15.73, 7.51], [-4.08, 5.4, 7.93], [-0.0, 12.36, 8.7], [-0.0, 9.69, 9.89], [2.03, 8.61, 10.64], [-4.08, 6.25, 10.84], [-0.0, 11.84, 11.0], [2.04, 10.76, 11.73], [2.04, 8.14, 13.05], [-4.07, 7.05, 13.83], [0.0, 12.66, 13.97], [2.04, 10.29, 14.12], [0.0, 9.2, 14.89], [-4.07, 6.58, 16.22], [0.0, 13.47, 16.99], [2.04, 11.1, 17.14], [0.0, 8.73, 17.28], [0.0, 15.62, 18.06], [-0.0, 12.97, 19.37], [2.07, 11.9, 20.14], [0.01, 9.53, 20.31], [-0.01, 15.14, 20.42], [-4.01, 6.14, 21.11], [2.27, 11.39, 22.45], [0.02, 10.39, 23.22], [-2.12, 8.12, 24.13], [-4.11, 5.65, 23.47], [0.02, 12.59, 23.46], [-2.04, 11.28, 7.02], [-4.08, 10.21, 7.55], [2.03, 7.75, 7.51], [4.07, 5.4, 7.93], [2.04, 4.38, 8.7], [-4.08, 9.69, 9.89], [-2.04, 8.61, 10.64], [4.07, 6.25, 10.84], [2.04, 3.86, 11.0], [-2.04, 10.76, 11.73], [-2.04, 8.14, 13.05], [4.07, 7.05, 13.83], [2.04, 4.68, 13.97], [-2.04, 10.29, 14.12], [-4.07, 9.2, 14.89], [4.07, 6.58, 16.22], [2.04, 5.49, 16.99], [-2.04, 11.1, 17.14], [-4.07, 8.73, 17.28], [2.04, 7.64, 18.06], [1.96, 5.03, 19.4], [-2.06, 11.9, 20.14], [-4.09, 9.54, 20.29], [2.02, 7.17, 20.47], [4.01, 6.08, 21.17], [-2.16, 11.34, 22.45], [-4.12, 10.34, 23.28], [-0.04, 0.04, 23.31], [4.15, 5.63, 23.5], [2.27, 4.51, 24.45], [-0.0, 3.3, 7.02], [4.07, 10.21, 7.55], [-2.04, 7.75, 7.51], [-0.0, 5.4, 7.93], [-2.04, 4.38, 8.7], [4.07, 9.69, 9.89], [-0.0, 0.64, 10.64], [-0.0, 6.25, 10.84], [-2.04, 3.86, 11.0], [0.0, 2.79, 11.73], [0.0, 0.16, 13.05], [0.0, 7.05, 13.83], [-2.04, 4.68, 13.97], [0.0, 2.31, 14.12], [4.07, 9.2, 14.89], [0.0, 6.58, 16.22], [-2.04, 5.49, 16.99], [0.0, 3.12, 17.14], [4.07, 8.73, 17.28], [-2.04, 7.64, 18.06], [-1.99, 5.04, 19.37], [-0.03, 3.96, 20.21], [4.07, 9.54, 20.32], [-2.03, 7.19, 20.42], [-0.06, 6.15, 21.36], [-0.09, 3.54, 22.64], [4.08, 10.33, 23.45], [2.11, 7.95, 23.6], [-0.09, 5.6, 23.77], [-2.23, 4.47, 24.77], [-0.93, 2.32, 48.34], [-2.37, 8.3, 49.02], [-3.54, 8.3, 46.86], [1.14, 2.32, 46.79], [-0.5, 2.33, 44.7], [-2.2, 8.31, 44.75], [-3.54, 8.31, 42.68], [1.14, 2.32, 42.67], [-0.48, 2.33, 40.62], [-2.17, 8.31, 40.62], [-3.54, 8.31, 38.56], [1.14, 2.32, 38.56], [-0.48, 2.33, 36.5], [-2.17, 8.31, 36.5], [-3.54, 8.31, 34.44], [1.14, 2.32, 34.44], [-0.48, 2.33, 32.38], [-2.17, 8.31, 32.38], [-3.55, 8.32, 30.33], [1.16, 2.33, 30.35], [-0.46, 2.22, 28.32], [-2.14, 8.43, 28.31], [-3.6, 8.24, 26.33], [0.92, 2.18, 26.11], [-0.93, 14.28, 48.34], [-2.37, 4.31, 49.02], [2.57, 12.29, 46.86], [1.14, 14.28, 46.79], [-0.5, 14.29, 44.7], [-2.2, 4.32, 44.75], [2.57, 12.29, 42.68], [1.14, 14.29, 42.67], [-0.48, 14.29, 40.62], [-2.17, 4.32, 40.62], [2.57, 12.29, 38.56], [1.14, 14.29, 38.56], [-0.48, 14.29, 36.5], [-2.17, 4.32, 36.5], [2.57, 12.29, 34.44], [1.14, 14.29, 34.44], [-0.48, 14.29, 32.38], [-2.17, 4.32, 32.38], [2.52, 12.27, 30.36], [1.12, 14.29, 30.31], [-0.49, 14.24, 28.22], [-2.07, 4.25, 28.45], [-3.18, 4.39, 26.32], [1.25, 14.17, 26.28], [-0.93, 10.3, 48.34], [3.74, 8.3, 49.02], [2.57, 8.3, 46.86], [1.14, 10.3, 46.79], [-0.5, 10.3, 44.7], [3.91, 8.31, 44.75], [2.57, 8.31, 42.68], [1.14, 10.3, 42.67], [-0.48, 10.3, 40.62], [3.94, 8.31, 40.62], [2.57, 8.31, 38.56], [1.14, 10.3, 38.56], [-0.48, 10.3, 36.5], [3.94, 8.31, 36.5], [2.57, 8.31, 34.44], [1.14, 10.3, 34.44], [-0.48, 10.3, 32.38], [3.94, 8.31, 32.38], [2.59, 8.32, 30.29], [1.11, 10.29, 30.29], [-0.4, 10.39, 28.12], [3.92, 8.25, 28.16], [2.17, 8.26, 26.33], [1.29, 10.48, 26.05], [-0.93, 6.31, 48.34], [-2.37, 12.29, 49.02], [2.57, 4.32, 46.86], [1.14, 6.31, 46.79], [-0.5, 6.31, 44.7], [-2.2, 12.3, 44.75], [2.57, 4.32, 42.68], [1.14, 6.31, 42.67], [-0.48, 6.32, 40.62], [-2.17, 12.3, 40.62], [2.57, 4.32, 38.56], [1.14, 6.31, 38.56], [-0.48, 6.32, 36.5], [-2.17, 12.3, 36.5], [2.57, 4.32, 34.44], [1.14, 6.31, 34.44], [-0.48, 6.32, 32.38], [-2.17, 12.3, 32.38], [2.62, 4.3, 30.25], [1.22, 6.31, 30.42], [-0.62, 6.36, 28.6], [-2.22, 12.28, 28.06], [2.09, 4.32, 26.24], [0.8, 6.34, 26.5]], "largest_force_eV_per_A": 0.02}, "run_times": ["structure search with the learned potential PET-MAD and D3 (186 atoms): 198 s on 16 vCPUs (Intel Xeon).", "r²SCAN+rVV10 potentials and edges of a bulk crystal in our DFT code, 2 runs (4 to 5 atoms): 4 to 5 s each on 16 vCPUs (AMD EPYC).", "HSE06 band edges of a bulk crystal in our DFT code, 2 runs (4 to 5 atoms): 7 s each on 16 vCPUs (AMD EPYC).", "r²SCAN+rVV10 relaxation of a slab in our DFT code, 5 runs (90 to 186 atoms): 69 to 904 s each on 16 vCPUs (Intel Xeon).", "r²SCAN+rVV10 single point of a slab in our DFT code, 5 runs (90 to 186 atoms): 39 to 332 s each on 16 vCPUs (AMD EPYC, Intel Xeon)."]}